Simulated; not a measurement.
{"formula": "Y2GeSe", "space_group": "I4_1/amd", "property": "Bader charges", "method": {"name": "r²SCAN+rVV10, with Bader's analysis of the density", "program": "our DFT code", "known_error": "In our tests on over 100 crystals, our DFT code's and VASP's mean charges of an element differed by 0.01 e in the median, and by about 0.3 e at most, in perchlorates, where our DFT code's match a calculation with all the electrons."}, "notes": ["A Bader charge is not an oxidation state: in a salt it's usually smaller, and in an alloy it also counts how the atoms share the space.", "Our own script averages the atoms' charges, and gives any maximum of the density on a bond between two like atoms of a non-metal or metalloid to those atoms.", "Electrons between the atoms, as in an electride, count as an atom's unless the density has a maximum there."], "caution": "The crystal's structure or ground state is in some doubt; see the notes after the results.", "values": {"mean_charges_e": {"Y": 1.75, "Ge": -2.01, "Se": -1.5}, "mean_basin_volumes_Å3": {"Y": 16.0, "Ge": 34.7, "Se": 31.8}}, "structure": {"origin_choice": 2, "cell": {"a": 5.804, "c": 11.69}, "sites": [["Y", "8e", 0, 0.25, 0.1201], ["Ge", "4a", 0, 0.75, 0.125], ["Se", "4b", 0, 0.25, 0.375]], "relaxed_in": "r²SCAN+rVV10", "starting_structure": "a guess, made by putting other elements into another crystal's structure, and relaxing or resizing it with learned potentials"}, "ground_state": {"method": "r²SCAN+rVV10", "program": "our DFT code", "energy_above_hull_meV_per_atom": 0, "magnetic_order": "none"}, "notes_on_the_results": {"notes": ["The remaining notes are on the crystal's structure and ground state.", "Learned potentials relaxed some other structures of this formula and put them higher, and DFT didn't calculate them, so one may still be lower."]}, "run_times": {"this_property": ["Our DFT code, r²SCAN+rVV10 single point with Bader charges (8 atoms, 432 k-points): 22 s on 4 vCPUs (AMD EPYC)."]}}